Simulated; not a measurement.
{"formula": "FrLi2At3", "space_group": "Cmcm", "property": "Bader charges", "method": {"name": "r²SCAN+rVV10, with Bader's analysis of the density", "program": "our DFT code", "known_error": "In our tests on over 100 crystals, our DFT code's and VASP's mean charges of an element differed by 0.01 e in the median, and by about 0.3 e at most, in perchlorates, where our DFT code's match a calculation with all the electrons."}, "notes": ["A Bader charge is not an oxidation state: in a salt it's usually smaller, and in an alloy it also counts how the atoms share the space.", "Our own script averages the atoms' charges, and gives any maximum of the density on a bond between two like atoms of a non-metal or metalloid to those atoms.", "The values leave out spin–orbit coupling.", "The remaining notes are on the crystal's structure and ground state.", "Nearly all the compounds of At and Fr from which the hull is built are copies of like elements' compounds, so a missing competing phase is likelier than usual.", "Spin–orbit coupling, left out unless a result names it, is strong in At. In our r²SCAN tests it raised four astatides' formation energies by 0.2 eV per At atom, lowered KAtF₄'s by as much, and narrowed the astatides' gaps by up to 0.9 eV.", "The gap in r²SCAN+rVV10 is typically 20 to 30% too narrow, by our tests.", "With spin–orbit coupling a gap in r²SCAN+rVV10 is usually too narrow, so it needn't be nearer the real one than the gap without."], "values": {"mean_charges_e": {"Fr": 0.83, "Li": 0.88, "At": -0.86}, "mean_basin_volumes_Å3": {"Fr": 48.6, "Li": 4.1, "At": 63.2}}, "structure": {"cell": {"a": 11.087, "b": 13.389, "c": 6.653}, "sites": [["Fr", "4c", 0, 0.1709, 0.25], ["Li", "8e", 0.3441, 0, 0], ["At", "4c", 0, 0.6176, 0.25], ["At", "8g", 0.2084, 0.8775, 0.25]], "relaxed_in": "r²SCAN+rVV10", "starting_structure": "a guess, made by putting other elements into another crystal's structure, with its cell estimated from like compounds, by learned potentials and a fit to DFT's volumes"}, "ground_state": {"method": "r²SCAN+rVV10", "program": "our DFT code", "energy_above_hull_meV_per_atom": 0, "magnetic_order": "none"}, "run_times": {"this_property": ["Our DFT code, r²SCAN+rVV10 single point with Bader charges (12 atoms, 90 k-points): 81 s on 4 vCPUs (Intel Xeon)."]}}